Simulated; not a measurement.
{"formula": "KBi3O4Cl2", "space_group": "Cmcm", "property": "Bader charges", "method": {"name": "r²SCAN, with Bader's analysis of the density", "program": "our DFT code", "known_error": "In our tests on over 100 crystals, our DFT code's and VASP's mean charges of an element differed by 0.01 e in the median, and by about 0.3 e at most, in perchlorates, where our DFT code's match a calculation with all the electrons."}, "notes": ["A Bader charge is not an oxidation state: in a salt it's usually smaller, and in an alloy it also counts how the atoms share the space.", "Our own script averages the atoms' charges, and gives any maximum of the density on a bond between two like atoms of a non-metal or metalloid to those atoms.", "The values leave out spin–orbit coupling.", "The remaining notes are on the crystal's structure and ground state.", "With spin–orbit coupling a gap in r²SCAN is usually too narrow, so it needn't be nearer the real one than the gap without."], "values": {"mean_charges_e": {"K": 0.84, "Bi": 1.89, "O": -1.23, "Cl": -0.8}, "mean_basin_volumes_Å3": {"K": 17.9, "Bi": 20.7, "O": 13.9, "Cl": 30.7}}, "structure": {"cell": {"a": 5.581, "b": 12.748, "c": 11.09}, "sites": [["K", "4c", 0, 0.1185, 0.25], ["Bi", "4c", 0, 0.838, 0.25], ["Bi", "8f", 0, 0.3373, 0.0061], ["O", "16h", 0.2354, 0.2455, 0.6191], ["Cl", "4a", 0, 0, 0], ["Cl", "4c", 0, 0.4861, 0.25]], "relaxed_in": "r²SCAN", "starting_structure": "a guess, made by putting other elements into another crystal's structure, and relaxing or resizing it with learned potentials"}, "ground_state": {"method": "r²SCAN", "program": "our DFT code", "energy_above_hull_meV_per_atom": 0, "magnetic_order": "none"}, "notes_on_the_results": {"notes": ["The remaining notes are on the crystal's structure and ground state.", "Without spin–orbit coupling, a wide gap in r²SCAN of an oxide of Bi is typically within about 10% of the measured edge of absorption."]}, "run_times": {"this_property": ["Our DFT code, r²SCAN single point with Bader charges (20 atoms, 120 k-points): 43 s on 4 vCPUs (Intel Xeon)."]}}